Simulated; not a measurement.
{"material": "P-6m2 MoP(10-11) on P-3m1 La₂O₃(01-11)", "family": "metals on semiconductors and insulators", "design": {"substrate": "La2O3", "film": "MoP", "fit": 1}, "method": "One abrupt interface between two stoichiometric slabs in vacuum, at 0 K, with the film strained to the substrate. Each crystal was relaxed beforehand in r²SCAN+rVV10 in VASP. The learned potential PET-MAD ranked its faces and endings, and with D3 chose the arrangement, and but for a ferromagnet set the film's thinning and inner displacements and each slab's far face, which DFT holds as they are. r²SCAN+rVV10 in our DFT code (PAW, 480 eV, dipole correction) relaxed up to 6 Å on each side of the interface, and the same atoms of each slab alone, for up to three pairs of endings. The values are those of the pair with the highest work of separation less what its two cuts cost in the potential. Band edges are those of the unstrained bulk crystals in HSE06, plus any spin–orbit shift from r²SCAN in VASP, lined up by the atoms' potentials in each slab's middle, and followed to the interface along any field there.", "check_against_measurements": {"summary": "The barriers were compared with published measurements on 249 pairs, whatever face was measured and with a pair's two barriers related by its measured gap, and were 0.45 eV off for electrons and 0.53 for holes (root mean square), with the largest misses on wide gaps. Their differences between two substrates under one metal beat predicting none, though for electrons only narrowly without the gaps of over 5 eV, but those between two metals on one substrate didn't: they were 0.44 eV off against 0.38, though 70% of those measured at 0.2 eV or more had the right sign. The works were compared with those of 62 pairs, mostly from liquid drops on ceramics or glass and then raised by 28% (the median by which the solid metals' calculated surface energies exceed their liquids' measured surface tensions), and were 0.76 J/m² too high on average, most of all on nitrides, SiC and diamond, and their differences were worse than predicting none (1.04 against 0.54 J/m²). The dipole is unchecked. Where two metals' barriers were calculated to differ by 0.65 eV or more, the measured difference was typically a third of that, so a ranking of metals is the calculation's, and may not hold in real contacts. The 25 electron barriers that were calculated at 0.6 eV or less, with 1.5 eV or more for holes, were 0.5 eV too low on average. About a fifth of the library was added after this comparison: most of its magnets, ordered alloys and semimetals, every crystal of over 24 atoms, and those with Pr, Nd or a noble gas. Eleven electron barriers with those metals, seven of them Cr's, were then 0.77 eV off, or 0.43 without Cr on BN, which was 2.2 eV too low. Three more were stopped unfinished.", "properties": {"electron barrier": {"bar": "missed, with an error in a change of substrate of 0.63 eV, against a bar of 0.40 and 1.31 for predicting no change", "least_change_taken_as_resolved": "0.65 eV"}, "hole barrier": {"bar": "missed, with an error in a change of substrate of 0.80 eV, against a bar of 0.40 and 1.71 for predicting no change", "least_change_taken_as_resolved": "0.8 eV"}}, "failed": {"a barrier's change between two metals on one substrate": "an error of 0.44 eV, against a bar of 0.40 and 0.38 for predicting no change", "work of separation": "an error in a change of 1.04 J/m², against a bar of 0.45 and 0.54 for predicting no change"}}, "warnings": ["Nothing tests whether the two crystals would react, or whether this interface could be grown. Other faces, endings or oxygen contents can give very different values."], "caution": "Some of these results are doubtful; see the notes after them.", "substrate": {"formula": "La2O3", "space_group": "P-3m1", "lattice_lengths_A": [3.924, 3.924, 6.077], "face": "(01-11)", "cells_in_the_ending": 1, "outer_planes_before_relaxing": "O, LaO at 0.8 Å, La at 1.2 Å, O at 1.9 Å", "hse06_gap_eV": 5.27, "spin_orbit_coupling_included": true, "bare_ionisation_energy_eV": 5.92, "bare_electron_affinity_eV": 0.65}, "film": {"formula": "MoP", "space_group": "P-6m2", "lattice_lengths_A": [3.229, 3.229, 3.18], "face": "(10-11)", "cells_in_the_ending": 1, "outer_planes_before_relaxing": "Mo, P at 0.4 Å, Mo at 2.1 Å, P at 2.5 Å", "bare_work_function_eV": 4.6}, "fit": "6 cells of MoP(10-11) on 3 of La₂O₃(01-11), with [4-51-3] along [10-1-1], in 82.0 Å² and 177 atoms; the film is strained by +2.4% and −2.5% in the plane and +0.2% along its normal", "values": {"electron_barrier_eV": 2.01, "hole_barrier_eV": 3.26, "work_of_separation_J_per_m2": 1.36, "shortest_distance_across_A": 2.02, "interface_dipole_eV": 1.94}, "standard_errors": {}, "definitions": {"electron_barrier_eV": "The substrate's conduction edge less the Fermi level.", "hole_barrier_eV": "The Fermi level less the substrate's valence edge.", "work_of_separation_J_per_m2": "The energy to part the interface into two relaxed slabs, with the film still strained.", "shortest_distance_across_A": "The shortest distance between an atom of the substrate and one of the film.", "interface_dipole_eV": "How far joining raises the film's levels against the substrate's, from where a common vacuum level puts them."}, "search": ["the learned potential PET-MAD, with D3's dispersion, relaxed 32 placings, and has a work of separation of 1.45 J/m² for this one", "La₂O₃ ends, before relaxing and in one cell of its face, in O, LaO at 0.8 Å, La at 1.2 Å, O at 1.9 Å", "MoP ends, before relaxing and in one cell of its face, in Mo, P at 0.4 Å, Mo at 2.1 Å, P at 2.5 Å"], "other_endings": [], "bonding": "shortest distance across 2.02 Å (Mo–O, the film's atom first); contacts within 1.17 times their covalent radii and 0.7 Å of both atoms' shortest: Mo–O 4.9 per nm² at 2.02–2.16 Å, Mo–La 3.7 per nm² at 3.15–3.71 Å, P–La 6.1 per nm² at 3.17–3.56 Å", "structure": {"cell_A": [[5.886, 6.963, 0.0], [-5.886, 6.963, 0.0], [0.0, 0.0, 46.08]], "symbols": "O La O La O O La O La O O La O La O O La O La O O La O La O O La O La O O La O La O O La O La O O La O La O O La O La O O La O La O O La O La O O La O La O O La O La O O La O La O O La O La O O La O La O O La O La O O La O La O O La O La O O La O La O P Mo P Mo P Mo P Mo P Mo P Mo P Mo P Mo P Mo P Mo P Mo P Mo P Mo P Mo P Mo P Mo P Mo P Mo P Mo P Mo P Mo P Mo P Mo P Mo P Mo P Mo P Mo P Mo P Mo P Mo P Mo P Mo P Mo P Mo P Mo P Mo", "substrate_atoms": 105, "positions_from_the_learned_potential_A": [[-0.0, 12.93, 6.85], [-3.93, 4.84, 7.44], [0.0, 9.79, 7.86], [1.96, 8.01, 8.0], [-0.0, 6.9, 8.64], [1.96, 11.31, 9.71], [-0.0, 10.14, 10.33], [1.96, 8.27, 10.54], [-3.92, 6.43, 10.92], [0.0, 12.28, 11.57], [0.0, 9.62, 12.66], [1.96, 8.49, 13.33], [-3.92, 6.63, 13.59], [0.0, 11.74, 13.85], [1.96, 10.62, 14.52], [1.96, 7.96, 15.63], [-3.92, 6.83, 16.29], [0.0, 11.94, 16.56], [1.96, 10.09, 16.82], [0.0, 8.96, 17.48], [-3.92, 6.3, 18.59], [0.0, 12.13, 19.26], [1.96, 10.28, 19.52], [-0.0, 8.43, 19.78], [1.96, 7.3, 20.45], [0.01, 11.59, 21.57], [1.96, 10.46, 22.26], [-0.02, 8.68, 22.57], [0.03, 13.72, 22.78], [-3.91, 5.56, 23.4], [1.83, 10.09, 24.71], [0.02, 8.67, 25.04], [-2.07, 6.98, 25.18], [-3.84, 5.3, 25.72], [-0.17, 9.42, 27.19], [1.96, 5.97, 6.85], [3.92, 4.84, 7.44], [1.97, 2.83, 7.86], [-1.96, 8.01, 8.0], [-3.92, 6.9, 8.64], [-1.96, 11.31, 9.71], [1.96, 3.18, 10.33], [-1.96, 8.27, 10.54], [3.92, 6.43, 10.92], [1.96, 5.31, 11.57], [1.96, 2.65, 12.66], [-1.96, 8.49, 13.33], [3.92, 6.63, 13.59], [1.96, 4.78, 13.85], [-1.96, 10.62, 14.52], [-1.96, 7.96, 15.63], [3.92, 6.83, 16.29], [1.96, 4.98, 16.56], [-1.96, 10.09, 16.82], [-3.92, 8.96, 17.48], [3.92, 6.3, 18.59], [1.96, 5.17, 19.26], [-1.96, 10.28, 19.52], [-3.92, 8.43, 19.78], [-1.96, 7.3, 20.45], [1.97, 4.6, 21.56], [-1.95, 10.46, 22.26], [-3.9, 8.65, 22.69], [2.0, 6.73, 22.71], [3.94, 5.58, 23.38], [-1.92, 10.08, 24.71], [-3.92, 8.98, 25.35], [-5.8, 6.93, 25.22], [3.81, 5.3, 25.67], [1.85, 4.29, 26.41], [-1.96, 5.97, 6.85], [-0.0, 4.84, 7.44], [-1.96, 2.83, 7.86], [-0.0, 1.05, 8.0], [3.92, 6.9, 8.64], [0.0, 4.35, 9.71], [-1.96, 3.18, 10.33], [-0.0, 1.31, 10.54], [0.0, 6.43, 10.92], [-1.96, 5.31, 11.57], [-1.96, 2.65, 12.66], [0.0, 1.53, 13.33], [0.0, 6.63, 13.59], [-1.96, 4.78, 13.85], [0.0, 3.65, 14.52], [-0.0, 0.99, 15.63], [0.0, 6.83, 16.29], [-1.96, 4.98, 16.56], [-0.0, 3.12, 16.82], [3.92, 8.96, 17.48], [-0.0, 6.3, 18.59], [-1.96, 5.17, 19.26], [0.0, 3.32, 19.52], [3.92, 8.43, 19.78], [0.0, 0.34, 20.45], [-1.96, 4.6, 21.56], [0.01, 3.5, 22.27], [3.89, 8.67, 22.7], [-2.01, 6.74, 22.72], [0.0, 5.65, 23.4], [0.02, 3.05, 24.62], [3.89, 8.86, 25.25], [2.12, 7.09, 25.11], [-0.12, 5.25, 25.68], [-1.92, 3.97, 26.37], [-0.99, 11.79, 39.23], [-0.17, 9.44, 38.72], [1.08, 10.64, 37.08], [-1.04, 11.82, 36.74], [0.23, 12.97, 34.99], [1.06, 10.65, 34.64], [-0.62, 10.64, 32.9], [0.22, 12.97, 32.58], [1.47, 9.48, 30.81], [-0.62, 10.66, 30.5], [0.64, 11.9, 28.57], [-4.51, 7.24, 28.58], [1.96, 8.31, 39.23], [2.78, 5.96, 38.72], [4.02, 7.16, 37.08], [1.91, 8.34, 36.74], [3.17, 9.49, 34.99], [4.0, 7.17, 34.64], [2.32, 7.17, 32.88], [3.16, 9.48, 32.57], [4.42, 6.04, 30.86], [2.3, 7.15, 30.45], [3.54, 8.35, 28.48], [-1.61, 3.75, 28.41], [1.96, 3.67, 39.23], [-3.11, 8.28, 38.72], [-1.86, 9.48, 37.08], [1.91, 3.7, 36.74], [3.17, 4.85, 34.99], [-1.88, 9.49, 34.64], [-3.56, 9.48, 32.88], [3.16, 4.85, 32.57], [-1.46, 8.34, 30.8], [-3.57, 9.49, 30.45], [-2.26, 10.71, 28.67], [4.43, 6.09, 28.61], [-3.93, 5.99, 39.23], [2.78, 10.6, 38.72], [-1.86, 4.83, 37.08], [-3.98, 6.02, 36.74], [-2.72, 7.17, 34.99], [-1.88, 4.85, 34.64], [-3.56, 4.84, 32.88], [-2.73, 7.16, 32.56], [-1.47, 3.7, 30.82], [-3.57, 4.82, 30.47], [-2.37, 6.13, 28.59], [-1.41, 8.42, 28.47], [-0.99, 7.15, 39.23], [-0.17, 4.8, 38.72], [1.08, 6.0, 37.08], [-1.04, 7.18, 36.74], [0.23, 8.33, 34.99], [1.06, 6.01, 34.64], [-0.62, 6.01, 32.87], [0.21, 8.32, 32.56], [1.49, 4.83, 30.82], [-0.63, 5.98, 30.43], [0.67, 7.07, 28.53], [1.37, 9.52, 28.49], [-0.99, 2.51, 39.23], [5.72, 7.12, 38.72], [1.08, 1.35, 37.08], [-1.04, 2.54, 36.74], [0.23, 3.69, 34.99], [1.06, 1.37, 34.64], [-0.62, 1.37, 32.88], [0.21, 3.69, 32.56], [-4.42, 7.18, 30.83], [-0.66, 1.43, 30.45], [0.54, 2.55, 28.52], [1.51, 4.85, 28.45]], "relaxed_positions_A": [[-0.0, 12.93, 6.85], [-3.93, 4.84, 7.44], [0.0, 9.79, 7.86], [1.96, 8.01, 8.0], [-0.0, 6.9, 8.64], [1.96, 11.31, 9.71], [-0.0, 10.14, 10.33], [1.96, 8.27, 10.54], [-3.92, 6.43, 10.92], [0.0, 12.28, 11.57], [0.0, 9.62, 12.66], [1.96, 8.49, 13.33], [-3.92, 6.63, 13.59], [0.0, 11.74, 13.85], [1.96, 10.62, 14.52], [1.96, 7.96, 15.63], [-3.92, 6.83, 16.29], [0.0, 11.94, 16.56], [1.96, 10.09, 16.82], [0.0, 8.96, 17.48], [-3.92, 6.3, 18.59], [0.0, 12.13, 19.26], [1.96, 10.28, 19.52], [0.0, 8.43, 19.78], [1.96, 7.3, 20.45], [0.01, 11.54, 21.55], [1.95, 10.43, 22.29], [-0.01, 8.65, 22.58], [0.04, 13.71, 22.79], [-3.91, 5.53, 23.42], [1.85, 10.03, 24.73], [0.02, 8.63, 25.09], [-2.06, 6.92, 25.2], [-3.83, 5.27, 25.75], [-0.17, 9.35, 27.26], [1.96, 5.97, 6.85], [3.92, 4.84, 7.44], [1.97, 2.83, 7.86], [-1.96, 8.01, 8.0], [-3.92, 6.9, 8.64], [-1.96, 11.31, 9.71], [1.96, 3.18, 10.33], [-1.96, 8.27, 10.54], [3.92, 6.43, 10.92], [1.96, 5.31, 11.57], [1.96, 2.65, 12.66], [-1.96, 8.49, 13.33], [3.92, 6.63, 13.59], [1.96, 4.78, 13.85], [-1.96, 10.62, 14.52], [-1.96, 7.96, 15.63], [3.92, 6.83, 16.29], [1.96, 4.98, 16.56], [-1.96, 10.09, 16.82], [-3.92, 8.96, 17.48], [3.92, 6.3, 18.59], [1.96, 5.17, 19.26], [-1.96, 10.28, 19.52], [-3.92, 8.43, 19.78], [-1.96, 7.3, 20.45], [1.97, 4.57, 21.55], [-1.94, 10.43, 22.28], [-3.9, 8.6, 22.59], [2.02, 6.71, 22.73], [3.95, 5.56, 23.41], [-1.92, 10.01, 24.71], [-3.94, 8.92, 25.41], [-5.78, 6.98, 25.2], [3.81, 5.25, 25.7], [1.87, 4.23, 26.46], [-1.96, 5.97, 6.85], [-0.0, 4.84, 7.44], [-1.96, 2.83, 7.86], [-0.0, 1.05, 8.0], [3.92, 6.9, 8.64], [0.0, 4.35, 9.71], [-1.96, 3.18, 10.33], [-0.0, 1.31, 10.54], [0.0, 6.43, 10.92], [-1.96, 5.31, 11.57], [-1.96, 2.65, 12.66], [0.0, 1.53, 13.33], [0.0, 6.63, 13.59], [-1.96, 4.78, 13.85], [0.0, 3.65, 14.52], [0.0, 0.99, 15.63], [0.0, 6.83, 16.29], [-1.96, 4.98, 16.56], [0.0, 3.12, 16.82], [3.92, 8.96, 17.48], [0.0, 6.3, 18.59], [-1.96, 5.17, 19.26], [0.0, 3.32, 19.52], [3.92, 8.43, 19.78], [0.0, 0.34, 20.45], [-1.96, 4.57, 21.55], [0.0, 3.48, 22.27], [3.9, 8.63, 22.67], [-2.02, 6.73, 22.73], [-0.0, 5.64, 23.4], [0.03, 3.02, 24.61], [3.91, 8.82, 25.31], [2.1, 7.03, 25.13], [-0.1, 5.2, 25.69], [-1.91, 3.95, 26.4], [-1.03, 11.85, 39.34], [-0.21, 9.5, 38.83], [1.03, 10.7, 37.19], [-1.09, 11.88, 36.85], [0.18, 13.03, 35.11], [1.01, 10.71, 34.76], [-0.66, 10.68, 33.0], [0.17, 13.0, 32.68], [1.44, 9.47, 30.93], [-0.65, 10.65, 30.59], [0.65, 11.87, 28.57], [-4.52, 7.22, 28.66], [1.91, 8.37, 39.34], [2.73, 6.02, 38.83], [3.97, 7.22, 37.19], [1.86, 8.4, 36.85], [3.12, 9.55, 35.11], [3.96, 7.23, 34.76], [2.28, 7.2, 32.97], [3.11, 9.51, 32.67], [4.39, 6.02, 30.95], [2.28, 7.15, 30.54], [3.49, 8.29, 28.52], [-1.7, 3.68, 28.47], [1.91, 3.73, 39.34], [-3.16, 8.34, 38.83], [-1.91, 9.54, 37.19], [1.86, 3.76, 36.85], [3.12, 4.91, 35.11], [-1.93, 9.55, 34.76], [-3.6, 9.52, 32.97], [3.11, 4.88, 32.68], [-1.5, 8.34, 30.91], [-3.63, 9.48, 30.55], [-2.28, 10.67, 28.73], [4.42, 6.02, 28.69], [-3.98, 6.05, 39.34], [2.73, 10.66, 38.83], [-1.91, 4.89, 37.19], [-4.03, 6.08, 36.85], [-2.76, 7.23, 35.11], [-1.93, 4.91, 34.76], [-3.6, 4.87, 32.98], [-2.77, 7.19, 32.67], [-1.52, 3.69, 30.9], [-3.62, 4.83, 30.56], [-2.4, 6.09, 28.67], [-1.46, 8.39, 28.57], [-1.03, 7.21, 39.34], [-0.21, 4.86, 38.83], [1.03, 6.05, 37.19], [-1.09, 7.24, 36.85], [0.18, 8.39, 35.11], [1.01, 6.07, 34.76], [-0.65, 6.03, 32.96], [0.16, 8.35, 32.68], [1.45, 4.84, 30.89], [-0.69, 5.98, 30.52], [0.63, 7.02, 28.63], [1.33, 9.51, 28.59], [-1.03, 2.57, 39.34], [5.67, 7.18, 38.83], [1.03, 1.41, 37.19], [-1.09, 2.6, 36.85], [0.18, 3.75, 35.11], [1.01, 1.43, 34.76], [-0.65, 1.39, 32.98], [0.17, 3.71, 32.66], [-4.46, 7.19, 30.93], [-0.72, 1.4, 30.55], [0.48, 2.53, 28.6], [1.5, 4.8, 28.51]], "largest_force_eV_per_A": 0.052}, "notes_on_the_results": {"known_limit": "The crystals have begun to react or mix, which the values include, where atoms have lost at least half of their shortest bonds to their own crystal and are bonded to the other: 1 O of La₂O₃ (from La to Mo). Against measurements of liquid metals on crystals with a gap, this method's works of separation did worse than predicting no change. They are those of ideal, clean faces, and can be many times the measured ones, above all on diamond, SiC and nitrides.", "warnings": ["The interface has rearranged, moving an atom of O in La₂O₃ by 1.8 Å. The work includes that, and another search could end elsewhere."]}, "run_times": ["structure search with the learned potential PET-MAD and D3 (177 atoms): 174 s on 16 vCPUs (Intel Xeon).", "r²SCAN+rVV10 potentials and edges of a bulk crystal in our DFT code (5 atoms): 6 s on 16 vCPUs (AMD EPYC).", "HSE06 band edges of a bulk crystal in our DFT code (5 atoms): 7 s on 16 vCPUs (AMD EPYC).", "r²SCAN+rVV10 relaxation of a slab in our DFT code, 3 runs (72 to 177 atoms): 57 to 785 s each on 16 vCPUs (AMD EPYC, Intel Xeon).", "r²SCAN+rVV10 single point of a slab in our DFT code (177 atoms): 341 s on 60 vCPUs (AMD EPYC).", "r²SCAN+rVV10 single point of a slab in our DFT code, 2 runs (72 to 105 atoms): 48 to 128 s each on 16 vCPUs (AMD EPYC)."]}